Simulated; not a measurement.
{"property": "segregation of a dopant, solute or vacancy to a planar fault", "host": "TaSi2", "host_structure": "C40", "fault": "stacking fault on (0 0 0 1), with a shift of 1/6[2 -1 -1 0]", "guest": "Ga on a site of Ta", "series": ["Guests on sites of Ta at the stacking fault on (0 0 0 1), with a shift of 1/6[2 -1 -1 0] in C40 TaSi2"], "definition": "A segregation energy is that of the cell with the guest at a site, less that with it at the reference, 12.1 Å from the fault's middle. A negative one means that the fault binds the guest.", "method": "r²SCAN, with plane waves and PAW, in a fixed periodic cell of 144 sites, in which the faults lie 26 Å apart and the guest 9.6 Å from its images. The learned potential PET-MAD, which knows no charge, relaxed 15 starts, with the guest or its neighbours pushed off each site. r²SCAN relaxed every atom, from each ideal site, keeping each start's symmetry. The plane waves faded out smoothly about a cutoff of 360 eV, with Gaussian smearing of 0.2 eV, and energies are taken to zero width. It was relaxed on 3×3×1 k-points, and its energy is on 8×8×2. The DFT code's search for lower electronic states ran on each final structure, on the coarser mesh, and included magnetic ones. PBEsol and RPBE repeated the main sites as single points on r²SCAN's structures, at 300 and 300 eV. The structures were scaled by 0.998 for PBEsol and 1.011 for RPBE, which brings the pure host to that functional's own volume. There is no spin–orbit coupling, and no vibration or temperature. Neighbours are listed out to 3.11 Å, or to 1.22 times the nearest one's distance if that is more.", "known_errors": "These segregation energies haven't been checked against measurements. Wider or longer cells, or denser k-meshes, moved the energies of ten substitutional solutes in nonmagnetic elemental metals by 0.005 eV (5%) on average, and at most by 0.02. Larger cells weren't tried in compounds. A search with three times the starts and no symmetry changed one of 13 cases drawn at random, none of them an interstitial, by over 0.01 eV. That was Ni in TiN, by 0.06, which can leave its site in several directions. A metal's expansion is an estimate, corrected by the finer mesh's stress and a guessed stiffness, and can differ by 0.05 Å from its relaxed structure's.", "doubts": ["Some of these results are doubtful; see the notes after them."], "segregation_energy_on_the_site_nearest_the_fault's_middle_eV": {"r2SCAN": -0.019, "PBEsol": -0.028, "RPBE": -0.04}, "agreement": "The methods agree on the sign. They span 0.021, or 72% of their mean size.", "lowest_site_near_the_fault": {"height_ang": -1.16, "segregation_energy_eV": {"r2SCAN": -0.172, "PBEsol": -0.19, "RPBE": -0.195}}, "sites": [{"height_ang": 1.11, "segregation_energy_eV": {"r2SCAN": -0.019, "PBEsol": -0.028, "RPBE": -0.04}, "r2SCAN": {"without_the_guest": {"neighbours_ang": "4 Si at 2.636, 4 Si at 2.745, 2 Si at 2.783", "bader_charge_e": 0.92}, "neighbours_ang": "1 Si at 2.524, 1 Si at 2.574, 1 Si at 2.665, 1 Si at 2.671, 1 Si at 2.704, 1 Si at 2.709, 1 Si at 2.771, 1 Si at 2.897, 1 Ta at 2.899, 1 Ta at 2.909", "move_off_the_site_ang": 0.57, "bader_charge_e": 0.24, "segregation_on_the_coarser_mesh_eV": -0.051}}, {"height_ang": -1.16, "segregation_energy_eV": {"r2SCAN": -0.172, "PBEsol": -0.19, "RPBE": -0.195}, "r2SCAN": {"without_the_guest": {"neighbours_ang": "2 Si at 2.582, 2 Si at 2.677, 2 Si at 2.698, 2 Si at 2.718, 2 Si at 2.861", "bader_charge_e": 0.93}, "neighbours_ang": "1 Si at 2.531, 1 Si at 2.616, 1 Si at 2.725, 1 Si at 2.735, 1 Si at 2.740, 1 Si at 2.759, 1 Si at 2.794, 1 Si at 2.811, 1 Si at 2.910, 1 Ta at 3.035, 1 Si at 3.088", "move_off_the_site_ang": 0.31, "bader_charge_e": 0.34, "segregation_on_the_coarser_mesh_eV": -0.193}}, {"height_ang": -3.3, "segregation_energy_eV": {"r2SCAN": 0.087}, "r2SCAN": {"without_the_guest": {"neighbours_ang": "2 Si at 2.615, 2 Si at 2.623, 4 Si at 2.713, 2 Si at 2.849", "bader_charge_e": 0.95}, "neighbours_ang": "1 Si at 2.586, 1 Si at 2.604, 1 Si at 2.656, 1 Si at 2.667, 2 Si at 2.708, 1 Si at 2.744, 1 Si at 2.821, 1 Si at 2.862, 1 Ta at 3.011, 1 Si at 3.108, 1 Ta at 3.118", "move_off_the_site_ang": 0.23, "bader_charge_e": 0.42, "segregation_on_the_coarser_mesh_eV": 0.084}}, {"height_ang": -12.06, "segregation_energy_eV": {"r2SCAN": 0.003}, "r2SCAN": {"without_the_guest": {"neighbours_ang": "4 Si at 2.604, 4 Si at 2.724, 2 Si at 2.825", "bader_charge_e": 0.94}, "neighbours_ang": "1 Si at 2.539, 2 Si at 2.557, 2 Si at 2.606, 2 Si at 2.737, 2 Ta at 2.921, 2 Si at 2.963", "move_off_the_site_ang": 0.51, "bader_charge_e": 0.34, "segregation_on_the_coarser_mesh_eV": 0.0}}, {"height_ang": 12.11, "role": "the reference", "stands_at_eV": 0.0, "r2SCAN": {"without_the_guest": {"neighbours_ang": "4 Si at 2.604, 4 Si at 2.724, 2 Si at 2.825", "bader_charge_e": 0.94}, "neighbours_ang": "1 Si at 2.542, 2 Si at 2.558, 2 Si at 2.607, 1 Si at 2.734, 1 Si at 2.739, 1 Ta at 2.920, 1 Ta at 2.925, 2 Si at 2.961", "move_off_the_site_ang": 0.5, "bader_charge_e": 0.34}}], "change_in_the_fault's_energy_for_each_percent_of_those_sites_mJ_per_m2": {"about": "It's an estimate for dilute guests spread at random, with no segregation. One part sums the energies on the 3 atomic planes of Ta nearest the fault, and is uncertain by about 0.1, from the reference alone. The other is from the fault's own stress, as each per cent changes the lattice by +0.018%, taken as alike along all axes.", "r2SCAN": 0.1, "its_parts": {"from_the_sites": -0.8, "from_the_lattice": 0.9}}, "relaxation_volume_at_the_reference_from_the_cell's_pressure_r2SCAN_ang3": 2.3, "clean_fault_r2SCAN": {"energy_mJ_per_m2": 368, "expansion_along_the_normal_ang": 0.12, "volume_for_each_site_ang3": 14.46}, "perfect_crystal_r2SCAN": {"space_group": "P6_222 (180)", "unstrained_cell_to_which_the_indices_refer": {"a_ang": 4.776, "b_ang": 4.776, "c_ang": 6.558, "alpha": 90.0, "beta": 90.0, "gamma": 120.0}, "bulk_modulus_at_fixed_shape_and_sites_GPa": 196}, "structures_r2SCAN": {"about": "The atoms are those nearest the guest, in Å from it, with z along the fault's normal.", "cell_ang": [[9.552, 0.0, 0.0], [-4.776, 8.273, 0.0], [-1.194, 2.068, 26.35]], "at_a_height_of_1.11_ang": ["Ga 0.000 0.000 0.000", "Si -2.276 -1.092 0.007", "Si 0.310 -2.555 0.005", "Si -0.777 1.183 2.258", "Si -0.779 1.195 -2.258", "Si 1.496 -0.225 2.241", "Si 1.502 -0.243 -2.241", "Si -2.073 1.838 0.004", "Si 2.743 -0.931 0.006", "Ta -0.857 -1.613 2.251", "Ta -0.862 -1.615 -2.261", "Si 0.379 3.207 0.006", "Si 2.717 1.810 0.001", "Ta 1.552 2.513 2.299", "Ta 1.562 2.512 -2.304", "Si 1.542 -2.869 -2.241", "Si -3.260 -0.335 -2.259", "Si 1.557 -2.911 2.241", "Si -3.276 -0.303 2.259", "Ta -2.055 -3.719 -0.012", "Si -0.849 3.769 -2.236", "Ta -4.456 0.425 -0.010", "Si -0.869 3.815 2.239", "Si 0.346 -0.847 -4.436", "Si 0.409 -0.960 4.430", "Ta 2.723 -3.711 -0.013", "Ta -3.218 2.494 -2.289", "Ta -3.222 2.501 2.280", "Si 3.935 1.231 -2.256", "Si 3.949 1.207 2.254"], "at_the_reference": ["Ga 0.000 0.000 0.000", "Si 2.201 -1.271 0.004", "Si 0.728 1.006 -2.235", "Si -0.508 -1.132 2.239", "Si -0.486 -2.562 -0.019", "Si 1.976 1.702 0.029", "Si -1.596 -0.391 -2.185", "Si -0.462 1.576 2.192", "Ta 0.780 -1.792 -2.170", "Ta 1.939 0.220 2.179", "Si -2.735 -1.131 0.025", "Si -0.389 2.936 -0.017", "Si -2.879 1.662 0.004", "Ta -1.637 2.333 -2.216", "Ta -2.840 0.251 2.226", "Si 3.171 -0.490 -2.205", "Si 2.009 -2.501 2.212", "Si -1.618 -3.119 -2.201", "Si 1.891 2.961 2.208", "Si 0.758 3.655 -2.197", "Si -2.788 -2.483 2.205", "Ta 4.360 0.244 -0.001", "Ta 1.970 -3.898 0.009", "Ta 3.140 2.322 -2.185", "Ta -0.443 -3.880 2.196", "Si -0.485 -1.152 -4.377", "Si 0.750 0.997 4.380", "Si -4.015 1.025 -2.197", "Si -2.896 2.963 2.204"]}, "notes_on_the_results": {"doubts": ["The guest lies 0.5 Å off its site at the reference, and not every direction was tried at each site. "]}, "run_times": ["r²SCAN relaxation of the perfect crystal, in the DFT code (9 atoms): 55 s on 8 vCPUs (AMD EPYC).", "a search of a boundary's structures on the learned potential PET-MAD (36 atoms): 29 s on 16 vCPUs (AMD EPYC).", "r²SCAN relaxation of a fault, with single points of it and of the perfect crystal, in the DFT code (36 atoms): 494 s on 16 vCPUs (AMD EPYC).", "a search of a guest's sites and forms on the learned potential PET-MAD (144 atoms): 86 s on 16 vCPUs (AMD EPYC).", "r²SCAN runs of the wide cell without a guest, in the DFT code, 2 runs (144 atoms): 668 to 1,024 s each on 16 vCPUs (Intel Xeon).", "r²SCAN relaxation and single point of a guest at one site, in the DFT code, 5 runs (144 atoms): 744 to 1,517 s each on 32 vCPUs (AMD EPYC, AMD EPYC 9755, Intel Xeon).", "PBEsol search for the perfect crystal's volume, in the DFT code (9 atoms): 19 s on 8 vCPUs (AMD EPYC).", "PBEsol single points on r²SCAN's structures, in the DFT code, 3 runs (144 atoms): 620 to 914 s each on 16 vCPUs (AMD EPYC, Intel Xeon 6975P-C).", "RPBE search for the perfect crystal's volume, in the DFT code (9 atoms): 19 s on 8 vCPUs (AMD EPYC).", "RPBE single points on r²SCAN's structures, in the DFT code, 3 runs (144 atoms): 776 to 1,562 s each on 16 vCPUs (Intel Xeon, Intel Xeon 6975P-C)."]}